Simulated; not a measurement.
{"title": "Al dissolved in ordered Ta₄N₃", "series": ["Al in conducting nitrides, between the sites", "Al in conducting nitrides, on a metal's site", "Al in conducting nitrides, on a non-metal's site", "Guests in ordered Ta₄N₃, between the sites", "Guests in ordered Ta₄N₃, on the N site", "Guests in ordered Ta₄N₃, on the Ta site"], "method": "Plane-wave PAW DFT in our DFT code, in a neutral periodic cell of the ideal crystal, of fixed size, at 0 K, with no zero-point energy or spin–orbit coupling. The learned potential PET-MAD-S 1.6 proposed starting structures, and gives none of the values. r²SCAN relaxed them with quicker settings: a 2×2×2 k-mesh, a smearing of 0.2 eV, coarser grids, larger cores for a host's late metals, and plane waves that fade out around 390 eV. r²SCAN's energies are single points at those structures, on a 6×6×6 mesh (interpolated from a coarser one) with that cutoff at 510 eV and a search for lower electronic and magnetic states, and are extrapolated from a smearing of 0.1 eV to none. PBEsol, RPBE and optB86b-vdW gave single points on the coarse mesh, with spin only where r²SCAN has moments and with those structures stretched to each one's own lattice, and take r²SCAN's correction for the mesh. Tantalum has 13 valence electrons.", "definitions": "A solution energy is that of putting one guest atom in the crystal, and is positive where that costs energy. The guest comes from face-centred cubic Al. A removed host atom joins its own pure element (body-centred cubic Ta; N₂ gas), so energies for different sites aren't for one equilibrium. A relaxation volume is by how much the defect would swell the crystal at a fixed shape (which the bulk modulus also assumes), from the cell's pressure. The strain energy is roughly what that swelling would take off the solution energy, and hasn't been taken off.", "known_errors": "These solution energies haven't been checked against measurements. In tests, a final mesh 1.6 times as dense moved 9 solution energies by 0.03 eV on average (0.9% of their size, and 0.06 eV at most). Cells of twice the size moved 15 solution energies by 0.05 eV on average (1.4% of their size, and 0.19 eV at most). VASP in our DFT code's place moved 9 solution energies by 0.01 eV on average (0.3% of their size, and 0.03 eV at most).", "host": {"name": "ordered Ta₄N₃", "structure": "Nb₄N₃ type, which is rock salt with ordered vacancies on a quarter of the nitrogen sites", "space_group": "I4/mmm (139)", "r²SCAN lattice constants, Å": [4.381, 4.381, 8.578], "r²SCAN bulk modulus, GPa": 324, "supercell": "112 sites, at least 12.26 Å from their images", "formation energy, eV per atom": {"r²SCAN": -1.06, "PBEsol": -1.1, "RPBE": -0.75, "optB86b-vdW": -1.09}, "r²SCAN mean Bader charges, e": {"Ta": 1.41, "N": -1.89}}, "sites": {"on the Ta site": {"solution energy, eV": {"against pure Ta": {"r²SCAN": 0.78, "PBEsol": 0.97, "RPBE": 0.78, "optB86b-vdW": 0.85}}, "agreement": "r²SCAN, PBEsol, RPBE and optB86b-vdW put it from 0.78 to 0.97 eV, a spread of 24% of r²SCAN's value.", "in r²SCAN": {"guest's nearest atoms' distances, Å": {"N": [2.04, 2.04, 2.04, 2.04, 2.17]}, "guest's Bader charge, e": 2.28, "guest's Bader volume, Å³": 4.9, "guest's moment, μB": 0.0, "relaxation volume, Å³": -3.2, "those distances in the perfect crystal, Å": {"N": [2.2, 2.2, 2.2, 2.2, 2.3]}, "guest's distance from the site, Å": 0.09, "largest move of a host atom, Å": 0.16, "strain energy of the fixed cell, eV": 0.01, "atoms around the guest (x y z from it, Å)": "N 0.00 2.04 0.06; N 2.04 0.00 0.06; N -2.04 0.00 0.06; N 0.00 -2.04 0.06; N 0.00 0.00 2.17; Ta 2.21 0.00 -2.10; Ta 0.00 -2.21 -2.10; Ta 0.00 2.21 -2.10; Ta -2.21 0.00 -2.10; Ta 2.20 0.00 2.20; Ta 2.19 2.19 0.21; Ta 0.00 -2.20 2.20; Ta 0.00 2.20 2.20; Ta 2.19 -2.19 0.21; Ta -2.20 0.00 2.20; Ta -2.19 2.19 0.21; Ta -2.19 -2.19 0.21", "each Wyckoff site's energy over the lowest, with the quicker settings, eV": [["4c", 0.66], ["4e", 0.0]]}}, "on the N site": {"solution energy, eV": {"against pure N": {"r²SCAN": 7.73, "PBEsol": 7.95, "RPBE": 6.81, "optB86b-vdW": 7.68}}, "agreement": "r²SCAN, PBEsol, RPBE and optB86b-vdW put it from 6.81 to 7.95 eV, a spread of 15% of r²SCAN's value.", "in r²SCAN": {"guest's nearest atoms' distances, Å": {"Ta": [2.41, 2.41, 2.41, 2.41, 2.43, 2.43], "N": [3.13, 3.13, 3.13, 3.13, 3.13, 3.13, 3.13, 3.13]}, "guest's Bader charge, e": 0.18, "guest's Bader volume, Å³": 10.8, "guest's moment, μB": 0.0, "relaxation volume, Å³": 13.6, "those distances in the perfect crystal, Å": {"Ta": [2.19, 2.19, 2.19, 2.19, 2.3, 2.3]}, "guest's distance from the site, Å": 0.0, "largest move of a host atom, Å": 0.22, "strain energy of the fixed cell, eV": 0.14, "atoms around the guest (x y z from it, Å)": "Ta 0.00 2.41 0.00; Ta -2.41 0.00 0.00; Ta 0.00 -2.41 0.00; Ta 2.41 0.00 0.00; Ta 0.00 0.00 2.43; Ta 0.00 0.00 -2.43; N -2.23 0.00 -2.19; N 0.00 -2.23 -2.19; N -2.23 0.00 2.19; N 2.23 0.00 2.19; N 0.00 2.23 2.19; N 2.23 0.00 -2.19; N 0.00 -2.23 2.19; N 0.00 2.23 -2.19", "each Wyckoff site's energy over the lowest, with the quicker settings, eV": [["2a", 0.0], ["4d", 1.27]]}}, "added, as an interstitial": {"solution energy, eV": {"r²SCAN": 6.03, "PBEsol": 5.76, "RPBE": 5.65, "optB86b-vdW": 5.6}, "agreement": "r²SCAN, PBEsol, RPBE and optB86b-vdW put it from 5.60 to 6.03 eV, a spread of 7% of r²SCAN's value.", "in r²SCAN": {"form": "The guest lies off the sites, 1.99 Å from the nearest.", "guest's nearest atoms' distances, Å": {"Ta": [2.35, 2.35, 2.4, 2.4, 2.4, 2.4]}, "guest's Bader charge, e": 0.86, "guest's Bader volume, Å³": 8.2, "guest's moment, μB": 0.0, "relaxation volume, Å³": 14.3, "atoms around the guest (x y z from it, Å)": "Ta 0.03 -0.01 2.35; Ta 0.02 0.00 -2.35; Ta -2.40 0.00 0.00; Ta 0.01 2.40 0.00; Ta 0.01 -2.40 0.00; Ta 2.40 0.00 0.00; N -2.21 0.00 2.16; N -2.21 0.00 -2.16; N 0.01 2.22 2.16; N 0.01 2.22 -2.16; N 0.01 -2.23 2.15; N 0.01 -2.23 -2.16; N 2.24 0.00 2.15; N 2.23 0.00 -2.16; N -2.19 2.20 0.00; N -2.19 -2.20 0.00; N 2.21 2.20 0.00; N 2.21 -2.20 0.00", "strain energy of the fixed cell, eV": 0.16}}}, "notes_on_the_results": {"doubts": ["In r²SCAN this ideal crystal would gain by forming vacancies at any chemical potentials, so a real one probably differs from it, and nothing is given for an equilibrium."]}, "run_times": ["r²SCAN relaxation of the perfect supercell, in our DFT code (112 atoms): 73 s on 16 vCPUs (AMD EPYC).", "r²SCAN single points at the full cutoff, on the fine mesh with a search for lower electronic states, and on the coarse mesh, in our DFT code, 7 runs (112 to 113 atoms): 1,028 to 2,541 s each on 16 vCPUs (AMD EPYC, Intel Xeon, Intel Xeon 6975P-C).", "single points in PBEsol, RPBE, optB86b-vdW, in our DFT code, 4 runs (112 to 113 atoms): 108 to 1,386 s each on 8 vCPUs (AMD EPYC).", "relaxations of a reference crystal or molecule in each functional, in our DFT code, 8 runs (1 to 7 atoms): 5 to 128 s each on 8 vCPUs (AMD EPYC, Intel Xeon).", "a search for single sites' forms with the learned potential PET-MAD-S 1.6, which only proposes structures, 2 runs (112 atoms): 196 to 210 s each on 4 vCPUs (AMD EPYC).", "r²SCAN relaxations of one site, in our DFT code, 2 runs (112 atoms): 328 to 575 s each on 8 vCPUs (AMD EPYC).", "r²SCAN single points at the full cutoff, on the fine mesh with a search for lower electronic states, and on the coarse mesh, in our DFT code, 3 runs (112 to 113 atoms): 668 to 921 s each on 32 vCPUs (AMD EPYC, Intel Xeon).", "a search for forms and paths with the learned potential PET-MAD-S 1.6, which only proposes structures, 2 runs (113 atoms): 3,448 to 5,645 s each on 8 vCPUs (AMD EPYC).", "a stretch of the search for the lowest path, which is many r²SCAN relaxations and elastic bands, in our DFT code, 19 runs (113 atoms): 2 to 6,425 s each on 16 vCPUs (AMD EPYC, Intel Xeon).", "a search for forms and paths with the learned potential PET-OMat-S 1.0, which only proposes structures (113 atoms): 2,205 s on 8 vCPUs (AMD EPYC).", "single points in HSE06, in our DFT code (113 atoms): 56 s on one H100."]}